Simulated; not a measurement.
{"material": "P4/nmm SnO(001) on P2₁/m TiS₃(001)", "family": "junctions of semiconductors and insulators", "design": {"substrate": "TiS3", "film": "SnO", "fit": 1}, "method": "One abrupt interface between two stoichiometric slabs in vacuum, at 0 K, with the film strained to the substrate. Indices are on the axes of each space group's standard setting. Each crystal was relaxed beforehand in r²SCAN+rVV10 in VASP. The learned potential PET-MAD ranked its faces and endings, and with D3 chose the arrangement, and but for magnetic metals and some other magnets set the film's thinning and inner displacements and each slab's far face, which DFT holds as they are. r²SCAN+rVV10 in our DFT code (PAW, 480 eV, dipole correction) relaxed up to 6 Å on each side of the interface, and the same atoms of each slab alone, for up to three pairs of endings. The values are those of the pair with the highest work of separation less the cost of its two cuts, which is the potential's less what the bare slabs gain in DFT. Band edges are those of the unstrained bulk crystals in HSE06, plus any spin–orbit shift from r²SCAN in VASP, lined up by the atoms' potentials in each slab's middle, and followed to the interface along any field there.", "check_against_measurements": {"summary": "The valence offsets were compared with published measurements on 103 pairs, whatever face was measured, and the conduction offsets on 40, many of them derived from measured gaps. They were 0.91 and 0.93 eV off (root mean square). Half of the valence offsets were within 0.38 eV, but 19 missed by over 1 eV, and the worst by 3.9 eV. Sorted afterwards, those with a face that is said to be made neutral by a partly filled plane, or with a warning of a field, did no better than predicting no change, and those with a gap of over 6 eV were about 1.2 eV off. The work and the dipole are unchecked. About a fifth of the library was added after this comparison: most of its magnets, ordered alloys and semimetals, every crystal of over 24 atoms, and those with Pr, Nd or a noble gas.", "properties": {"valence offset": {"bar": "missed, with a mean error in a change of 0.92 eV, against a bar of 0.35 and 1.76 for predicting no change", "least_change_taken_as_resolved": "0.95 eV"}, "conduction offset": {"bar": "missed, with a mean error in a change of 0.70 eV, against a bar of 0.35 and 1.42 for predicting no change", "least_change_taken_as_resolved": "0.95 eV"}}}, "warnings": ["Nothing tests how far the two crystals would react in time, or whether this interface could be grown. Other faces, endings or oxygen contents can give very different values."], "caution": "Some of these results are doubtful; see the notes after them.", "substrate": {"formula": "TiS3", "space_group": "P2_1/m", "lattice_lengths_A": [4.988, 3.403, 8.81], "face": "(001)", "cells_in_the_ending": 1, "outer_planes_before_relaxing": "S₂, Ti at 1.5 Å, S at 2.4 Å", "on_the_relaxed_bare_face": "each element's outermost atom lies at a depth of 0.0 Å for S and 1.5 Å for Ti", "hse06_gap_eV": 1.09, "r2scan_rvv10_gap_without_spin_orbit_coupling_eV": 0.49, "spin_orbit_coupling_included": false, "bare_ionisation_energy_eV": 5.85, "bare_electron_affinity_eV": 4.76}, "film": {"formula": "SnO", "space_group": "P4/nmm", "lattice_lengths_A": [3.797, 3.797, 4.771], "face": "(001)", "cells_in_the_ending": 1, "outer_planes_before_relaxing": "Sn, O₂ at 1.2 Å, Sn at 2.3 Å", "on_the_relaxed_bare_face": "each element's outermost atom lies at a depth of 0.0 Å for Sn and 1.2 Å for O", "note": "The lattice lengths are the unstrained crystal's, and the bare levels the strained film's.", "hse06_gap_eV": 0.24, "r2scan_rvv10_gap_without_spin_orbit_coupling_eV": -0.01, "spin_orbit_coupling_included": true, "bare_ionisation_energy_eV": 4.38, "bare_electron_affinity_eV": 4.13}, "fit": "6 cells of SnO(001) on 5 of TiS₃(001), with [120] along [120], in 84.9 Å² and 240 atoms; the film is strained by +0.2% and −2.1% in the plane and +0.9% along its normal", "values": {"valence_offset_eV": 0.51, "conduction_offset_eV": -0.33, "work_of_separation_J_per_m2": 0.28, "shortest_distance_across_A": 3.71, "interface_dipole_eV": -0.96, "alignment": "straddling (type I), with the lower conduction edge in SnO and the higher valence edge in SnO"}, "standard_errors": {"valence_offset_eV": 0.2, "conduction_offset_eV": 0.2, "interface_dipole_eV": 0.2}, "definitions": {"valence_offset_eV": "The film's valence edge less the substrate's.", "conduction_offset_eV": "The film's conduction edge less the substrate's.", "work_of_separation_J_per_m2": "The energy to part the interface into two relaxed slabs, with the film still strained.", "shortest_distance_across_A": "The shortest distance between an atom of the substrate and one of the film.", "interface_dipole_eV": "How far joining raises the film's levels against the substrate's, from where a common vacuum level puts them.", "standard_errors": "Rough allowances for tied endings, a field in a slab, charge in r²SCAN's bands or a semimetal's gap on the k-mesh. They aren't statistical, and leave out the method's own error."}, "search": ["the learned potential PET-MAD, with D3's dispersion, relaxed 32 placings, and has a work of separation of 0.26 J/m² for this one", "TiS₃ ends, before relaxing and in one cell of its face, in S₂, Ti at 1.5 Å, S at 2.4 Å", "SnO ends, before relaxing and in one cell of its face, in Sn, O₂ at 1.2 Å, Sn at 2.3 Å"], "other_endings": [], "bonding": "shortest distance across 3.71 Å (Sn–S, the film's atom first); contacts within 1.17 times their covalent radii and 0.7 Å of both atoms' shortest: none", "structure": {"cell_A": [[-6.806, 4.988, 0.0], [-3.403, -9.976, 0.0], [0.0, 0.0, 64.0]], "symbols": "S S Ti S S Ti S S S S Ti S S Ti S S S S Ti S S Ti S S S S Ti S S Ti S S S S Ti S S Ti S S S S Ti S S Ti S S S S Ti S S Ti S S S S Ti S S Ti S S S S Ti S S Ti S S S S Ti S S Ti S S S S Ti S S Ti S S S S Ti S S Ti S S S S Ti S S Ti S S S S Ti S S Ti S S S S Ti S S Ti S S Sn O O Sn Sn O O Sn Sn O O Sn Sn O O Sn Sn O O Sn Sn O O Sn Sn O O Sn Sn O O Sn Sn O O Sn Sn O O Sn Sn O O Sn Sn O O Sn Sn O O Sn Sn O O Sn Sn O O Sn Sn O O Sn Sn O O Sn Sn O O Sn Sn O O Sn Sn O O Sn Sn O O Sn Sn O O Sn Sn O O Sn Sn O O Sn Sn O O Sn Sn O O Sn Sn O O Sn Sn O O Sn Sn O O Sn Sn O O Sn", "substrate_atoms": 120, "positions_from_the_learned_potential_A": [[-5.95, -0.11, 7.77], [-5.96, -3.07, 7.77], [-4.25, -4.08, 9.27], [-4.25, -1.59, 10.17], [-5.95, -4.09, 11.03], [-5.96, -1.59, 11.93], [-4.25, -2.62, 13.41], [-4.25, -0.59, 13.44], [-5.96, -3.96, 16.48], [-5.96, -1.93, 16.5], [-4.25, -2.95, 17.99], [-4.25, -0.46, 18.89], [-5.96, -2.95, 19.76], [-5.96, -0.46, 20.66], [-4.25, -1.48, 22.15], [-4.25, -4.44, 22.18], [-5.96, -2.82, 25.21], [-5.96, -0.79, 25.24], [-4.25, -1.82, 26.73], [-4.25, -4.31, 27.63], [-5.95, -1.82, 28.49], [-5.96, -4.33, 29.39], [-4.26, -0.32, 30.89], [-4.29, -3.29, 30.87], [-9.35, -5.1, 7.77], [-5.96, 1.92, 7.77], [-4.25, 0.9, 9.27], [-7.66, -6.58, 10.17], [-5.95, 0.9, 11.03], [-5.96, 3.39, 11.93], [-4.25, 2.37, 13.41], [-7.66, -5.58, 13.44], [-5.96, 1.03, 16.48], [-5.96, 3.06, 16.5], [-4.25, 2.03, 17.99], [-7.66, -5.44, 18.89], [-5.96, 2.03, 19.76], [-9.36, -5.44, 20.66], [-7.66, -6.47, 22.15], [-4.25, 0.55, 22.18], [-5.96, 2.17, 25.21], [-5.96, 4.2, 25.24], [-7.66, -6.8, 26.73], [-4.25, 0.67, 27.62], [-5.95, 3.17, 28.49], [-5.95, 0.69, 29.38], [-7.67, -5.33, 30.92], [-4.23, 1.71, 30.86], [-2.55, -0.11, 7.77], [-2.56, -3.07, 7.77], [-7.66, 0.9, 9.27], [-0.85, -1.59, 10.17], [-2.55, -4.09, 11.03], [-2.55, -1.59, 11.93], [-7.66, 2.37, 13.41], [-0.85, -0.59, 13.44], [-2.55, -3.96, 16.48], [-2.55, -1.93, 16.5], [-7.66, 2.03, 17.99], [-0.85, -0.46, 18.89], [-2.55, -2.95, 19.76], [-2.55, -0.46, 20.66], [-0.85, -1.48, 22.15], [-7.66, 0.55, 22.18], [-2.55, -2.82, 25.21], [-2.55, -0.79, 25.24], [-0.85, -1.82, 26.73], [-7.66, 0.68, 27.63], [-2.55, -1.82, 28.49], [-2.55, -4.31, 29.4], [-0.88, -0.36, 30.84], [-7.66, 1.67, 30.95], [-5.95, -5.1, 7.77], [-5.96, -8.06, 7.77], [-4.25, -9.07, 9.27], [-4.25, -6.58, 10.17], [-2.55, 0.9, 11.03], [-5.96, -6.58, 11.93], [-4.25, -7.61, 13.41], [-4.25, -5.58, 13.44], [-2.55, 1.03, 16.48], [-5.96, -6.92, 16.5], [-4.25, -7.94, 17.99], [-4.25, -5.44, 18.89], [-5.96, -7.94, 19.76], [-5.96, -5.44, 20.66], [-4.25, -6.47, 22.15], [-0.85, 0.55, 22.18], [-5.96, -7.81, 25.21], [-5.96, -5.78, 25.24], [-4.25, -6.8, 26.73], [-4.25, -9.3, 27.61], [-5.95, -6.81, 28.49], [-2.55, 0.68, 29.37], [-4.23, -5.32, 30.93], [-4.23, -8.31, 30.88], [-2.55, -5.1, 7.77], [-9.36, -3.07, 7.77], [-7.66, -4.08, 9.27], [-7.66, -1.59, 10.17], [-9.36, -4.09, 11.03], [-2.55, -6.58, 11.93], [-7.66, -2.62, 13.41], [-7.66, -0.59, 13.44], [-9.36, -3.96, 16.48], [-2.55, -6.92, 16.5], [-7.66, -2.95, 17.99], [-7.66, -0.46, 18.89], [-9.36, -2.95, 19.76], [-2.55, -5.44, 20.66], [-7.66, -1.48, 22.15], [-7.66, -4.44, 22.18], [-9.36, -2.82, 25.21], [-2.55, -5.78, 25.24], [-7.66, -1.82, 26.73], [-7.65, -4.31, 27.62], [-2.55, -6.81, 28.49], [-9.36, -4.33, 29.38], [-7.62, -0.36, 30.83], [-7.67, -3.3, 30.86], [-4.25, -4.8, 56.23], [-3.4, -6.46, 55.04], [-5.95, -5.63, 55.07], [-5.1, -7.29, 53.9], [-4.25, -4.8, 51.3], [-3.4, -6.47, 50.12], [-5.95, -5.63, 50.15], [-5.1, -7.3, 48.97], [-4.25, -4.8, 46.49], [-3.4, -6.47, 45.31], [-5.95, -5.63, 45.34], [-5.1, -7.3, 44.16], [-4.25, -4.8, 41.67], [-3.4, -6.47, 40.49], [-5.95, -5.63, 40.52], [-5.1, -7.3, 39.34], [-4.24, -4.79, 36.76], [-3.4, -6.46, 35.59], [-5.95, -5.62, 35.65], [-5.12, -7.27, 34.41], [-2.55, 0.19, 56.23], [-1.7, -1.47, 55.04], [-4.25, -0.64, 55.07], [-3.4, -2.3, 53.9], [-2.55, 0.18, 51.3], [-1.7, -1.48, 50.12], [-4.25, -0.65, 50.15], [-3.4, -2.31, 48.97], [-2.55, 0.18, 46.49], [-1.7, -1.48, 45.31], [-4.25, -0.65, 45.34], [-3.4, -2.31, 44.16], [-2.55, 0.18, 41.67], [-1.7, -1.48, 40.49], [-4.25, -0.65, 40.52], [-3.4, -2.31, 39.34], [-2.55, 0.2, 36.75], [-1.69, -1.47, 35.61], [-4.25, -0.63, 35.62], [-3.38, -2.29, 34.41], [-7.65, -6.46, 56.23], [-3.4, 1.85, 55.04], [-5.95, 2.69, 55.07], [-5.1, 1.02, 53.9], [-7.65, -6.47, 51.3], [-3.4, 1.85, 50.12], [-5.95, 2.68, 50.15], [-5.1, 1.02, 48.97], [-7.65, -6.47, 46.49], [-3.4, 1.85, 45.31], [-5.95, 2.68, 45.34], [-5.1, 1.02, 44.16], [-7.65, -6.47, 41.67], [-3.4, 1.85, 40.49], [-5.95, 2.68, 40.52], [-5.1, 1.02, 39.34], [-7.65, -6.46, 36.77], [-3.41, 1.87, 35.59], [-5.96, 2.67, 35.66], [-5.12, 1.03, 34.43], [-9.35, -3.14, 56.23], [-8.51, -4.8, 55.04], [-4.25, -8.95, 55.07], [-6.8, 4.35, 53.9], [-9.36, -3.14, 51.3], [-8.51, -4.8, 50.12], [-4.25, -8.96, 50.15], [-6.8, 4.34, 48.97], [-9.36, -3.14, 46.49], [-8.51, -4.8, 45.31], [-4.25, -8.96, 45.34], [-6.8, 4.34, 44.16], [-9.36, -3.14, 41.67], [-8.51, -4.8, 40.49], [-4.25, -8.96, 40.52], [-6.8, 4.34, 39.34], [-9.36, -3.14, 36.74], [-8.51, -4.81, 35.6], [-4.26, -8.95, 35.59], [-6.79, 4.33, 34.43], [-5.95, -1.47, 56.23], [-5.1, -3.14, 55.04], [-7.65, -2.3, 55.07], [-6.8, -3.97, 53.9], [-5.95, -1.48, 51.3], [-5.1, -3.14, 50.12], [-7.65, -2.31, 50.15], [-6.8, -3.97, 48.97], [-5.95, -1.48, 46.49], [-5.1, -3.14, 45.31], [-7.65, -2.31, 45.34], [-6.8, -3.97, 44.16], [-5.95, -1.48, 41.67], [-5.1, -3.14, 40.49], [-7.65, -2.31, 40.52], [-6.8, -3.97, 39.34], [-5.95, -1.48, 36.75], [-5.08, -3.12, 35.58], [-7.66, -2.32, 35.62], [-6.79, -3.97, 34.43], [-7.65, 1.85, 56.23], [-6.8, 0.19, 55.04], [-2.55, -3.96, 55.07], [-8.5, -0.64, 53.9], [-7.65, 1.85, 51.3], [-6.8, 0.18, 50.12], [-2.55, -3.97, 50.15], [-8.51, -0.65, 48.97], [-7.65, 1.85, 46.49], [-6.8, 0.18, 45.31], [-2.55, -3.97, 45.34], [-8.51, -0.65, 44.16], [-7.65, 1.85, 41.67], [-6.8, 0.18, 40.49], [-2.55, -3.97, 40.52], [-8.51, -0.65, 39.34], [-7.66, 1.85, 36.77], [-6.81, 0.18, 35.6], [-2.55, -3.96, 35.62], [-8.51, -0.65, 34.42]], "relaxed_positions_A": [[-5.95, -0.11, 7.77], [-5.96, -3.07, 7.77], [-4.25, -4.08, 9.27], [-4.25, -1.59, 10.17], [-5.95, -4.09, 11.03], [-5.96, -1.59, 11.93], [-4.25, -2.62, 13.41], [-4.25, -0.59, 13.44], [-5.96, -3.96, 16.48], [-5.96, -1.93, 16.5], [-4.25, -2.95, 17.99], [-4.25, -0.46, 18.89], [-5.96, -2.95, 19.76], [-5.96, -0.46, 20.66], [-4.25, -1.48, 22.15], [-4.25, -4.44, 22.18], [-5.96, -2.82, 25.21], [-5.96, -0.79, 25.24], [-4.25, -1.82, 26.73], [-4.25, -4.32, 27.63], [-5.95, -1.82, 28.5], [-5.96, -4.32, 29.4], [-4.26, -0.32, 30.92], [-4.28, -3.28, 30.87], [-9.35, -5.1, 7.77], [-5.96, 1.92, 7.77], [-4.25, 0.9, 9.27], [-7.66, -6.58, 10.17], [-5.95, 0.9, 11.03], [-5.96, 3.39, 11.93], [-4.25, 2.37, 13.41], [-7.66, -5.58, 13.44], [-5.96, 1.03, 16.48], [-5.96, 3.06, 16.5], [-4.25, 2.03, 17.99], [-7.66, -5.44, 18.89], [-5.96, 2.03, 19.76], [-9.36, -5.44, 20.66], [-7.66, -6.47, 22.15], [-4.25, 0.55, 22.18], [-5.96, 2.17, 25.21], [-5.96, 4.2, 25.24], [-7.66, -6.8, 26.73], [-4.26, 0.67, 27.62], [-5.96, 3.17, 28.5], [-5.95, 0.69, 29.39], [-7.67, -5.33, 30.93], [-4.23, 1.72, 30.87], [-2.55, -0.11, 7.77], [-2.56, -3.07, 7.77], [-7.66, 0.9, 9.27], [-0.85, -1.59, 10.17], [-2.55, -4.09, 11.03], [-2.55, -1.59, 11.93], [-7.66, 2.37, 13.41], [-0.85, -0.59, 13.44], [-2.55, -3.96, 16.48], [-2.55, -1.93, 16.5], [-7.66, 2.03, 17.99], [-0.85, -0.46, 18.89], [-2.55, -2.95, 19.76], [-2.55, -0.46, 20.66], [-0.85, -1.48, 22.15], [-7.66, 0.55, 22.18], [-2.55, -2.82, 25.21], [-2.55, -0.79, 25.24], [-0.85, -1.82, 26.73], [-7.66, 0.69, 27.63], [-2.55, -1.82, 28.5], [-2.55, -4.31, 29.4], [-0.88, -0.36, 30.84], [-7.66, 1.67, 30.98], [-5.95, -5.1, 7.77], [-5.96, -8.06, 7.77], [-4.25, -9.07, 9.27], [-4.25, -6.58, 10.17], [-2.55, 0.9, 11.03], [-5.96, -6.58, 11.93], [-4.25, -7.61, 13.41], [-4.25, -5.58, 13.44], [-2.55, 1.03, 16.48], [-5.96, -6.92, 16.5], [-4.25, -7.94, 17.99], [-4.25, -5.44, 18.89], [-5.96, -7.94, 19.76], [-5.96, -5.44, 20.66], [-4.25, -6.47, 22.15], [-0.85, 0.55, 22.18], [-5.96, -7.81, 25.21], [-5.96, -5.78, 25.24], [-4.25, -6.8, 26.73], [-4.25, -9.29, 27.61], [-5.95, -6.81, 28.5], [-2.55, 0.68, 29.38], [-4.24, -5.32, 30.94], [-4.23, -8.3, 30.9], [-2.55, -5.1, 7.77], [-9.36, -3.07, 7.77], [-7.66, -4.08, 9.27], [-7.66, -1.59, 10.17], [-9.36, -4.09, 11.03], [-2.55, -6.58, 11.93], [-7.66, -2.62, 13.41], [-7.66, -0.59, 13.44], [-9.36, -3.96, 16.48], [-2.55, -6.92, 16.5], [-7.66, -2.95, 17.99], [-7.66, -0.46, 18.89], [-9.36, -2.95, 19.76], [-2.55, -5.44, 20.66], [-7.66, -1.48, 22.15], [-7.66, -4.44, 22.18], [-9.36, -2.82, 25.21], [-2.55, -5.78, 25.24], [-7.66, -1.82, 26.73], [-7.65, -4.31, 27.62], [-2.55, -6.81, 28.5], [-9.36, -4.32, 29.38], [-7.63, -0.36, 30.84], [-7.67, -3.29, 30.88], [-4.25, -4.79, 56.12], [-3.4, -6.45, 54.93], [-5.95, -5.62, 54.96], [-5.1, -7.28, 53.78], [-4.25, -4.79, 51.19], [-3.4, -6.46, 50.01], [-5.95, -5.63, 50.04], [-5.1, -7.29, 48.86], [-4.25, -4.79, 46.37], [-3.4, -6.46, 45.2], [-5.95, -5.63, 45.22], [-5.1, -7.29, 44.05], [-4.25, -4.79, 41.56], [-3.4, -6.46, 40.38], [-5.95, -5.63, 40.41], [-5.1, -7.29, 39.23], [-4.25, -4.79, 36.77], [-3.4, -6.45, 35.6], [-5.95, -5.62, 35.65], [-5.12, -7.28, 34.43], [-2.55, 0.2, 56.12], [-1.7, -1.46, 54.93], [-4.25, -0.63, 54.96], [-3.4, -2.29, 53.78], [-2.55, 0.19, 51.19], [-1.7, -1.47, 50.01], [-4.25, -0.64, 50.04], [-3.4, -2.3, 48.86], [-2.55, 0.19, 46.37], [-1.7, -1.47, 45.2], [-4.25, -0.64, 45.22], [-3.4, -2.3, 44.05], [-2.55, 0.19, 41.56], [-1.7, -1.47, 40.38], [-4.25, -0.64, 40.41], [-3.4, -2.3, 39.23], [-2.55, 0.2, 36.76], [-1.69, -1.46, 35.6], [-4.25, -0.63, 35.63], [-3.39, -2.29, 34.43], [-7.65, -6.45, 56.12], [-3.4, 1.86, 54.93], [-5.95, 2.69, 54.96], [-5.1, 1.03, 53.78], [-7.65, -6.46, 51.19], [-3.4, 1.86, 50.01], [-5.95, 2.69, 50.04], [-5.1, 1.02, 48.86], [-7.65, -6.46, 46.37], [-3.4, 1.86, 45.2], [-5.95, 2.69, 45.22], [-5.1, 1.02, 44.05], [-7.65, -6.46, 41.56], [-3.4, 1.86, 40.38], [-5.95, 2.69, 40.41], [-5.1, 1.02, 39.23], [-7.66, -6.46, 36.77], [-3.41, 1.86, 35.59], [-5.96, 2.68, 35.64], [-5.12, 1.02, 34.44], [-9.35, -3.13, 56.12], [-8.5, -4.79, 54.93], [-4.25, -8.94, 54.96], [-6.8, 4.36, 53.78], [-9.35, -3.13, 51.19], [-8.51, -4.8, 50.01], [-4.25, -8.95, 50.04], [-6.8, 4.35, 48.86], [-9.35, -3.13, 46.37], [-8.51, -4.8, 45.2], [-4.25, -8.95, 45.22], [-6.8, 4.35, 44.05], [-9.35, -3.13, 41.56], [-8.51, -4.8, 40.38], [-4.25, -8.95, 40.41], [-6.8, 4.35, 39.23], [-9.36, -3.13, 36.75], [-8.5, -4.8, 35.6], [-4.25, -8.95, 35.61], [-6.79, 4.34, 34.43], [-5.95, -1.46, 56.12], [-5.1, -3.13, 54.93], [-7.65, -2.29, 54.96], [-6.8, -3.96, 53.78], [-5.95, -1.47, 51.19], [-5.1, -3.13, 50.01], [-7.65, -2.3, 50.04], [-6.8, -3.96, 48.86], [-5.95, -1.47, 46.37], [-5.1, -3.13, 45.2], [-7.65, -2.3, 45.22], [-6.8, -3.96, 44.05], [-5.95, -1.47, 41.56], [-5.1, -3.13, 40.38], [-7.65, -2.3, 40.41], [-6.8, -3.96, 39.23], [-5.95, -1.48, 36.76], [-5.09, -3.13, 35.59], [-7.65, -2.31, 35.62], [-6.79, -3.97, 34.43], [-7.65, 1.86, 56.12], [-6.8, 0.2, 54.93], [-2.55, -3.96, 54.96], [-8.5, -0.63, 53.78], [-7.65, 1.86, 51.19], [-6.8, 0.19, 50.01], [-2.55, -3.96, 50.04], [-8.5, -0.64, 48.86], [-7.65, 1.86, 46.37], [-6.8, 0.19, 45.2], [-2.55, -3.96, 45.22], [-8.5, -0.64, 44.05], [-7.65, 1.86, 41.56], [-6.8, 0.19, 40.38], [-2.55, -3.96, 40.41], [-8.5, -0.64, 39.23], [-7.66, 1.85, 36.77], [-6.81, 0.18, 35.6], [-2.55, -3.96, 35.63], [-8.52, -0.64, 34.43]], "largest_force_eV_per_A": 0.046}, "notes_on_the_results": {"warnings": ["r²SCAN all but closes SnO's gap, so its edges are less sure.", "In r²SCAN's narrower gaps the two crystals' bands overlap, so charge that passes between them may make the offsets too small."]}, "run_times": ["structure search with the learned potential PET-MAD and D3 (240 atoms): 328 s on 16 vCPUs (Intel Xeon).", "r²SCAN+rVV10 potentials and edges of a bulk crystal in our DFT code, 2 runs (4 to 8 atoms): 4 to 7 s each on 16 vCPUs (AMD EPYC, Intel Xeon).", "HSE06 band edges of a bulk crystal in our DFT code, 2 runs (4 to 8 atoms): 6 to 8 s each on 16 vCPUs (AMD EPYC).", "r²SCAN+rVV10 relaxation of a slab in our DFT code, 3 runs (120 to 240 atoms): 76 to 504 s each on 16 vCPUs (Intel Xeon).", "r²SCAN+rVV10 single point of a slab in our DFT code (240 atoms): 215 s on 60 vCPUs (Intel Xeon).", "r²SCAN+rVV10 single point of a slab in our DFT code, 2 runs (120 atoms): 57 to 115 s each on 16 vCPUs (Intel Xeon)."]}